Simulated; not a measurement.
{"series": "Paramagnetic Tc on a cation's site, where that cation's formal charge and the defect's charge add to +4, with S = 3/2", "what_changes": "the host or the site, and with them perhaps the atom that holds the spin", "about": "These values are gathered from the members' own records, and the series may have further members that aren't given here. A pair of members is compared in the methods that have both. The methods disagree on it if two put it in opposite orders, each by more than any stated margin, and it's otherwise too close to tell if one is within that margin. Signs are counted likewise. A percentage is null where the mean size is within the margin. Agreement between methods doesn't show that they're right.", "quantities": [{"quantity": "the isotropic hyperfine coupling of ⁹⁹Tc, in MHz", "methods_and_checks": ["These are calculated by DFT in VASP, in HSE06, a dielectric-dependent PBE0, r²SCAN and PBEsol, all at HSE06's static structure, with no spin–orbit coupling. Even in the hybrids, a small isotropic part can be off by tens of per cent or more for that reason, as each record's tests on radicals show. Each cell has one k-point. For the same spin density a coupling goes as 1/S. Against measured couplings, HSE06's median error in size was 7% for nuclei other than transition-metal guests' own, which passed our check, and 39% for those, which missed it: d³ and d⁵ ions were too small, and the d⁷ and d⁸ ions of Co, Ni and Cu too large."], "members": [{"member": "Tc_Al(+1) in α-Al₂O₃", "HSE06": -343.0, "DD-PBE0": -381.0, "r²SCAN": -343.0, "PBEsol": -235.0}, {"member": "Tc_Ga(+1) in crystalline InGaZnO₄, with Ga and Zn ordered in rows", "HSE06": -328.0, "DD-PBE0": -341.0, "r²SCAN": -320.0, "PBEsol": -209.0}, {"member": "Tc_Ga(+1) in β-Ga₂O₃", "note": "on site 2 of Ga's 2 kinds (6 O at a mean 2.00 Å in the crystal)", "HSE06": -335.0, "DD-PBE0": -355.0, "r²SCAN": -334.0, "PBEsol": -224.0}, {"member": "Tc_Ge(0) in rutile GeO₂", "HSE06": -326.0, "DD-PBE0": -339.0, "r²SCAN": -324.0, "PBEsol": -210.0}, {"member": "Tc_Hf(0) in monoclinic HfO₂", "HSE06": -344.0, "DD-PBE0": -347.0, "r²SCAN": -338.0, "PBEsol": -227.0}, {"member": "Tc_In(+1) in bixbyite In₂O₃", "note": "on site 1 of In's 2 kinds (6 O at a mean 2.18 Å in the crystal)", "HSE06": -312.0, "DD-PBE0": -320.0, "r²SCAN": -306.0, "PBEsol": -181.0}, {"member": "Tc_Mg(+2) in rock-salt MgO", "HSE06": -340.0, "DD-PBE0": -381.0, "r²SCAN": -336.0, "PBEsol": -233.0}, {"member": "Tc_Sn(0) in rutile SnO₂", "HSE06": -333.0, "DD-PBE0": -344.0, "r²SCAN": -328.0, "PBEsol": -216.0}, {"member": "Tc_Ti(0) in rutile TiO₂", "HSE06": -330.0, "DD-PBE0": -301.0, "r²SCAN": -320.0, "PBEsol": -203.0}, {"member": "Tc_Ti(0) in tetragonal SrTiO₃", "note": "its own record has a further note", "HSE06": -330.0, "DD-PBE0": -314.0, "r²SCAN": -315.0, "PBEsol": -201.0}, {"member": "Tc_Zr(0) in monoclinic ZrO₂", "note": "a small coupling of Zr is rough", "HSE06": -341.0, "DD-PBE0": -339.0, "r²SCAN": -333.0, "PBEsol": -223.0}], "agreement": {"margin": 1.0, "all methods": {"on_each_member's_sign": {"agree": 11, "disagree": 0}, "on_each_pair's_order": {"agree": 38, "disagree": 13, "too_close_to_tell": 4}}, "DD-PBE0 against HSE06": {"on_each_member's_sign": {"agree": 11, "disagree": 0}, "on_each_pair's_order": {"agree": 39, "disagree": 11, "too_close_to_tell": 5}, "mean_difference": -9.09, "mean_absolute_difference_as_percent_of_the_mean_size": 5.3, "mean_absolute_difference_in_changes_between_members_as_percent_of_their_mean_size": 225.0}, "r²SCAN against HSE06": {"on_each_member's_sign": {"agree": 11, "disagree": 0}, "on_each_pair's_order": {"agree": 46, "disagree": 4, "too_close_to_tell": 5}, "mean_difference": 5.91, "mean_absolute_difference_as_percent_of_the_mean_size": 1.8, "mean_absolute_difference_in_changes_between_members_as_percent_of_their_mean_size": 47.3}, "PBEsol against HSE06": {"on_each_member's_sign": {"agree": 11, "disagree": 0}, "on_each_pair's_order": {"agree": 45, "disagree": 5, "too_close_to_tell": 5}, "mean_difference": 118.0, "mean_absolute_difference_as_percent_of_the_mean_size": 35.5, "mean_absolute_difference_in_changes_between_members_as_percent_of_their_mean_size": 88.7}}}, {"quantity": "the net spin in the space that is nearer to the guest than to any other atom, in electrons", "methods_and_checks": ["These are calculated by DFT in VASP, in HSE06, a dielectric-dependent PBE0, r²SCAN and PBEsol, all at HSE06's static structure, with no spin–orbit coupling. Even in the hybrids, a small isotropic part can be off by tens of per cent or more for that reason, as each record's tests on radicals show. Each cell has one k-point. For the same spin density a coupling goes as 1/S. Against measured couplings, HSE06's median error in size was 7% for nuclei other than transition-metal guests' own, which passed our check, and 39% for those, which missed it: d³ and d⁵ ions were too small, and the d⁷ and d⁸ ions of Co, Ni and Cu too large."], "members": [{"member": "Tc_Al(+1) in α-Al₂O₃", "HSE06": 2.383, "DD-PBE0": 2.414, "r²SCAN": 2.33, "PBEsol": 2.222}, {"member": "Tc_Ga(+1) in crystalline InGaZnO₄, with Ga and Zn ordered in rows", "HSE06": 2.333, "DD-PBE0": 2.333, "r²SCAN": 2.262, "PBEsol": 2.117}, {"member": "Tc_Ga(+1) in β-Ga₂O₃", "note": "on site 2 of Ga's 2 kinds (6 O at a mean 2.00 Å in the crystal)", "HSE06": 2.429, "DD-PBE0": 2.436, "r²SCAN": 2.366, "PBEsol": 2.251}, {"member": "Tc_Ge(0) in rutile GeO₂", "HSE06": 2.379, "DD-PBE0": 2.379, "r²SCAN": 2.315, "PBEsol": 2.194}, {"member": "Tc_Hf(0) in monoclinic HfO₂", "HSE06": 2.452, "DD-PBE0": 2.437, "r²SCAN": 2.389, "PBEsol": 2.275}, {"member": "Tc_In(+1) in bixbyite In₂O₃", "note": "on site 1 of In's 2 kinds (6 O at a mean 2.18 Å in the crystal)", "HSE06": 2.481, "DD-PBE0": 2.471, "r²SCAN": 2.408, "PBEsol": 2.243}, {"member": "Tc_Mg(+2) in rock-salt MgO", "HSE06": 2.376, "DD-PBE0": 2.416, "r²SCAN": 2.313, "PBEsol": 2.196}, {"member": "Tc_Sn(0) in rutile SnO₂", "HSE06": 2.45, "DD-PBE0": 2.446, "r²SCAN": 2.383, "PBEsol": 2.257}, {"member": "Tc_Ti(0) in rutile TiO₂", "HSE06": 2.341, "DD-PBE0": 2.252, "r²SCAN": 2.232, "PBEsol": 2.035}, {"member": "Tc_Ti(0) in tetragonal SrTiO₃", "note": "its own record has a further note", "HSE06": 2.216, "DD-PBE0": 2.147, "r²SCAN": 2.081, "PBEsol": 1.83}, {"member": "Tc_Zr(0) in monoclinic ZrO₂", "note": "a small coupling of Zr is rough", "HSE06": 2.449, "DD-PBE0": 2.425, "r²SCAN": 2.382, "PBEsol": 2.263}], "agreement": {"margin": 0.02, "all methods": {"on_each_member's_sign": {"agree": 11, "disagree": 0}, "on_each_pair's_order": {"agree": 38, "disagree": 1, "too_close_to_tell": 16}}, "DD-PBE0 against HSE06": {"on_each_member's_sign": {"agree": 11, "disagree": 0}, "on_each_pair's_order": {"agree": 42, "disagree": 0, "too_close_to_tell": 13}, "mean_difference": -0.0121, "mean_absolute_difference_as_percent_of_the_mean_size": 1.1, "mean_absolute_difference_in_changes_between_members_as_percent_of_their_mean_size": 50.7}, "r²SCAN against HSE06": {"on_each_member's_sign": {"agree": 11, "disagree": 0}, "on_each_pair's_order": {"agree": 45, "disagree": 0, "too_close_to_tell": 10}, "mean_difference": -0.0753, "mean_absolute_difference_as_percent_of_the_mean_size": 3.1, "mean_absolute_difference_in_changes_between_members_as_percent_of_their_mean_size": 27.7}, "PBEsol against HSE06": {"on_each_member's_sign": {"agree": 11, "disagree": 0}, "on_each_pair's_order": {"agree": 42, "disagree": 1, "too_close_to_tell": 12}, "mean_difference": -0.219, "mean_absolute_difference_as_percent_of_the_mean_size": 9.2, "mean_absolute_difference_in_changes_between_members_as_percent_of_their_mean_size": 81.8}}}]}